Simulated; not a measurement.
{"property": "how strain changes a point defect's energies", "host": "wurtzite AlN", "formula": "AlN", "defect": "C on a site of N paired with Zn on a site of Al", "symbol": "C_N–Zn_Al", "method": "Plane-wave PAW DFT, in a supercell of 300 sites with one k-point at Γ, Gaussian smearing of 0.01 eV and no symmetry, at 0 K and without vibrations, dispersion or spin–orbit coupling. Each charge starts from its own lowest site, structure and spin, which a search of many sites, rebonded shapes and random moves had found in r²SCAN and HSE06, without strain and with an older build. HSE06 relaxed the atoms to 0.005 eV/Å without strain, and to 0.01 at each strain of the series. DD-r²SCAN and r²SCAN each moved the atoms again, without strain. Each method has its own lattice and elastic constants, and its cutoff's middle is 510 eV in HSE06, 570 eV in DD-r²SCAN and 570 eV in r²SCAN. DD-r²SCAN is a dielectric-dependent global hybrid on r²SCAN, whose 23.6% of exact exchange is the inverse of r²SCAN's optical permittivity. G₀W₀ gives only the slope of the host's gap, on r²SCAN's orbitals and lattice and among 6×6×2 k-points, and warned that its gap or screening isn't converged. Each relaxed cell was searched for lower electronic states, with an open shell's net spin held. A strained one starts from the unstrained structure and magnetic order, so another form may come lower under strain. Dipoles come from the stress less the perfect supercell's, averaged over the defect's own symmetry. Charged formation energies have Kumagai and Oba's correction, with r²SCAN's static permittivity and its slope in the strain. Their dipoles take the band edge's own slope, in place of the program's estimated offset.", "known_error": "Against measurements, and as a share of their mean size, HSE06 missed the volumes of 12 dopants in Si, Ge, GaAs and diamond by 20% on average, the pressure shifts of 16 levels in Si, Ge, GaAs and InP by 19%, and the traceless dipoles of 6 defects in Si and diamond by 26%, with every clear sign right. Most of those levels' shifts are largely the band's own. No other host was checked, and so no oxide or nitride.", "definitions": "Strain and stress are positive in tension. The conventional cell's a lies along x and its b in the plane of x and y, and tensors are listed as xx, yy, zz, yz, xz and xy. The elastic dipole is minus the formation energy's slope in the strain, with the atoms' chemical potentials fixed. The relaxation volume is that energy's slope in the pressure, where 1 Å³ is 6.24 meV/GPa. It's the crystal's change of volume at a fixed number of sites. An atom's listed neighbours are only its nearest, and may leave out bonds that are over about a tenth longer. A charged defect's values depend on where its electrons go, and have the Fermi level tied to the valence band's top unless they name the conduction band. Where a strain splits either edge, dipoles and slopes take its mean, while the series takes the highest valence state and the lowest conduction one. Under biaxial strain the crystal is a film on the named plane with a free face, and under uniaxial stress a bar along the named direction with free sides, both by linear elasticity. Planes or directions that are alike in HSE06 are listed apart where another method tells them apart. They may be alike only by chance. Otherwise that method's state has less symmetry, or a slight distortion was averaged away in HSE06, and then which of them is singled out is arbitrary. The values hold only for the printed form and its copies under the host's symmetry. Any form on an unlike site or along an unlike bond (basal instead of along c, or the reverse) wasn't strained, though it can lie close in energy and have slopes of the other sign.", "notes": ["At the charge 0: Another spin lay close in the search, so the spin is uncertain.", "At the charge -2: In the search this pair lay above its separated parts at every Fermi level, so it isn't bound, and would last only while they can't move.", "By the search it can also take the charge +3 and +4, at which it wasn't strained."], "host_crystal": {"space_group": "P6_3mc", "a_b_c_Å": {"HSE06": [3.105, 3.105, 4.968], "DD-r²SCAN": [3.094, 3.094, 4.951], "r²SCAN": [3.107, 3.107, 4.979]}, "volume_per_atom_Å3": {"HSE06": 10.37, "DD-r²SCAN": 10.26, "r²SCAN": 10.41}, "bulk_modulus_GPa": {"HSE06": 212, "DD-r²SCAN": 220, "r²SCAN": 210}, "elastic_constants_in_HSE06_GPa": {"C11": 406, "C12": 140, "C13": 110, "C33": 381, "C44": 123, "C66": 133}, "band_gap_eV": {"HSE06": 5.62, "DD-r²SCAN": 6.79, "r²SCAN": 4.91}, "gap_under_pressure_meV_per_GPa": {"HSE06": 43.7, "DD-r²SCAN": 43.8, "r²SCAN": 42.1, "G₀W₀": 47.5}, "dipole_to_add_per_unit_charge_for_the_conduction_band_in_HSE06_eV": [12.2, 12.2, 4.4, 0.0, 0.0, 0.0]}, "states": [{"charge": 0, "net_spin_μB": 0, "structure_in_HSE06": {"point_group_within_0.1_Å": "3m", "in_words": "One Zn has 3 N at 1.95 Å and 1 C at 2.30 Å, and lies 0.20 Å from a site of Al, which in the perfect crystal has 4 neighbours at a mean 1.89 Å. One C has 3 Al at 1.95 to 1.96 Å and 1 Zn at 2.30 Å, and lies 0.20 Å from a site of N, which in the perfect crystal has 4 neighbours at a mean 1.89 Å.", "nearest_atoms_Å": ["Zn 0.00 -0.01 -1.15", "C 0.00 0.01 1.15", "Al 1.67 0.94 1.53", "Al -1.67 0.94 1.53", "N 0.00 -1.92 -1.54", "Al 0.00 -1.92 1.53", "N 1.66 0.95 -1.54", "N -1.66 0.95 -1.54"]}, "Bader_charges_and_volumes_in_HSE06": "Zn +1.08 e and 10.3 Å³; C -1.88 e and 17.5 Å³; the perfect host's Al +2.48 e and 3.7 Å³; the perfect host's N -2.48 e and 17.0 Å³", "elastic_dipole_eV": {"HSE06": [13.0, 13.0, 3.4, 0.0, 0.0, 0.0], "DD-r²SCAN": [13.6, 12.4, 4.4, 0.1, 0.2, 1.0], "r²SCAN": [11.5, 12.5, 2.5, -0.1, -0.1, -0.8]}, "relaxation_volume_Å3": {"HSE06": 7.1, "DD-r²SCAN": 7.1, "r²SCAN": 6.4}, "slopes_of_the_formation_energy": {"meV_per_%_of_biaxial_strain": {"(0 0 1)": {"HSE06": -240, "DD-r²SCAN": -235, "r²SCAN": -226}}, "meV_per_%_of_strain_under_uniaxial_stress": {"[1 0 0], [1 1 0]": {"HSE06": -85, "DD-r²SCAN": -91, "r²SCAN": -74}, "[0 1 0]": {"HSE06": -85, "DD-r²SCAN": -69, "r²SCAN": -93}}}}, {"charge": -1, "net_spin_μB": 1, "structure_in_HSE06": {"point_group_within_0.04_Å": "3m", "in_words": "One Zn has 3 N at 2.00 Å and 1 C at 2.12 Å, and lies on a site of Al, which in the perfect crystal has 4 neighbours at a mean 1.89 Å. One C has 3 Al at 1.91 Å and 1 Zn at 2.12 Å, and lies 0.16 Å from a site of N, which in the perfect crystal has 4 neighbours at a mean 1.89 Å. The largest moments, in μB, are 0.47 on C and 0.13 on Zn.", "nearest_atoms_Å": ["Zn 0.00 0.00 -1.06", "C 0.00 0.00 1.06", "Al 0.00 -1.86 1.49", "Al 1.61 0.93 1.49", "Al -1.61 0.93 1.49", "N 0.00 -1.92 -1.61", "N 1.66 0.96 -1.61", "N -1.66 0.96 -1.61"]}, "Bader_charges_and_volumes_in_HSE06": "Zn +1.08 e and 10.1 Å³; C -2.33 e and 18.0 Å³", "elastic_dipole_eV": {"HSE06": [16.0, 16.0, 0.4, 0.0, 0.0, 0.0], "DD-r²SCAN": [16.4, 16.4, 0.5, 0.0, 0.0, 0.0], "r²SCAN": [15.3, 15.3, -0.5, 0.0, 0.0, 0.0]}, "relaxation_volume_Å3": {"HSE06": 7.6, "DD-r²SCAN": 7.6, "r²SCAN": 7.2}, "relaxation_volume_with_the_Fermi_level_at_the_conduction_band_Å3": {"HSE06": 0.6, "DD-r²SCAN": 0.5, "r²SCAN": 0.4}, "slopes_of_the_formation_energy": {"meV_per_%_of_biaxial_strain": {"(0 0 1)": {"HSE06": -317, "DD-r²SCAN": -325, "r²SCAN": -309}}, "meV_per_%_of_strain_under_uniaxial_stress": {"[1 0 0]": {"HSE06": -112, "DD-r²SCAN": -116, "r²SCAN": -110}}}}, {"charge": -2, "net_spin_μB": 0, "structure_in_HSE06": {"point_group_within_0.1_Å": "3m", "in_words": "One Zn has 1 C at 1.99 Å and 3 N at 2.06 Å, and lies on a site of Al, which in the perfect crystal has 4 neighbours at a mean 1.89 Å. One C has 3 Al at 1.86 Å and 1 Zn at 1.99 Å, and lies 0.19 Å from a site of N, which in the perfect crystal has 4 neighbours at a mean 1.89 Å.", "nearest_atoms_Å": ["Zn 0.00 0.00 -0.99", "C 0.00 0.00 1.00", "Al 0.00 -1.82 1.41", "Al 1.57 0.91 1.41", "Al -1.57 0.91 1.41", "N 0.00 -1.92 -1.74", "N 1.67 0.96 -1.74", "N -1.67 0.96 -1.74"]}, "Bader_charges_and_volumes_in_HSE06": "Zn +1.01 e and 10.4 Å³; C -2.79 e and 18.6 Å³", "elastic_dipole_eV": {"HSE06": [20.3, 20.3, -2.4, 0.0, 0.0, 0.0], "DD-r²SCAN": [20.9, 20.9, -2.6, 0.0, 0.0, 0.0], "r²SCAN": [19.6, 19.6, -3.0, 0.0, 0.0, 0.0]}, "relaxation_volume_Å3": {"HSE06": 8.9, "DD-r²SCAN": 8.8, "r²SCAN": 8.5}, "relaxation_volume_with_the_Fermi_level_at_the_conduction_band_Å3": {"HSE06": -5.1, "DD-r²SCAN": -5.3, "r²SCAN": -5.0}, "slopes_of_the_formation_energy": {"meV_per_%_of_biaxial_strain": {"(0 0 1)": {"HSE06": -421, "DD-r²SCAN": -433, "r²SCAN": -408}}, "meV_per_%_of_strain_under_uniaxial_stress": {"[1 0 0]": {"HSE06": -149, "DD-r²SCAN": -154, "r²SCAN": -146}}}}], "levels": [{"transition": "(0/-1)", "above_the_valence_band_eV": {"HSE06": 1.49, "DD-r²SCAN": 1.94, "r²SCAN": 1.08}, "growth_of_its_distance_from_the_valence_band_meV_per_GPa": {"HSE06": 3, "DD-r²SCAN": 3, "r²SCAN": 5}, "growth_of_its_distance_from_the_conduction_band_meV_per_GPa": {"HSE06": 40, "DD-r²SCAN": 41, "r²SCAN": 37}}, {"transition": "(-1/-2)", "above_the_valence_band_eV": {"HSE06": 2.94, "DD-r²SCAN": 3.54, "r²SCAN": 2.48}, "growth_of_its_distance_from_the_valence_band_meV_per_GPa": {"HSE06": 8, "DD-r²SCAN": 7, "r²SCAN": 8}, "growth_of_its_distance_from_the_conduction_band_meV_per_GPa": {"HSE06": 36, "DD-r²SCAN": 36, "r²SCAN": 34}}], "agreement_of_the_methods": "Each of the defect's volumes and slopes has 3 methods. Of the 15 that aren't close to zero, they agree on every sign, and their range is a median 6% of the largest size. They agree on the order of the charges' volumes.", "series_in_HSE06": {"hydrostatic_pressure": {"volume_change_%": [-1.5, 0.0, 1.5], "pressure_GPa": [3.27, 0.0, -3.08], "band_gap_eV": [5.761, 5.623, 5.485], "charge_0": {"change_in_formation_energy_meV": [141, 0, -142], "mean_distance_from_Zn_to_its_3_nearest_N_Å": [1.945, 1.954, 1.963], "mean_distance_from_C_to_its_3_nearest_Al_Å": [1.946, 1.955, 1.963]}, "charge_-1": {"change_in_formation_energy_meV": [151, 0, -151], "mean_distance_from_Zn_to_its_3_nearest_N_Å": [1.986, 1.996, 2.007], "mean_distance_from_C_to_its_3_nearest_Al_Å": [1.898, 1.907, 1.915]}, "charge_-2": {"change_in_formation_energy_meV": [173, 0, -174], "mean_distance_from_Zn_to_its_1_nearest_C_Å": [1.986, 1.993, 1.999], "mean_distance_from_C_to_its_3_nearest_Al_Å": [1.854, 1.861, 1.869]}, "(0/-1)_above_the_valence_band_eV": [1.502, 1.491, 1.482], "(-1/-2)_above_the_valence_band_eV": [2.958, 2.936, 2.912]}, "biaxial_strain_on_(0 0 1)": {"strain_%": [-2.0, -1.0, 0.0, 1.0, 2.0], "stress_GPa": [-10.51, -5.05, 0.0, 4.65, 8.92], "volume_change_per_unit_strain": 1.42, "band_gap_eV": [6.014, 5.84, 5.623, 5.405, 5.189], "rise_of_the_valence_top_beyond_its_mean_slope_meV": [28, -2, 0, -4, -15], "charge_0": {"change_in_formation_energy_meV": [484, 242, 0, -238, -471], "mean_distance_from_Zn_to_its_3_nearest_N_Å": [1.93, 1.941, 1.954, 1.968, 1.982], "mean_distance_from_C_to_its_3_nearest_Al_Å": [1.933, 1.944, 1.955, 1.966, 1.978]}, "charge_-1": {"change_in_formation_energy_meV": [610, 321, 0, -311, -612], "mean_distance_from_Zn_to_its_3_nearest_N_Å": [1.969, 1.982, 1.996, 2.011, 2.026], "mean_distance_from_C_to_its_3_nearest_Al_Å": [1.883, 1.895, 1.907, 1.919, 1.932]}, "charge_-2": {"change_in_formation_energy_meV": [764, 421, 0, -419, -835], "mean_distance_from_Zn_to_its_1_nearest_C_Å": [1.968, 1.98, 1.993, 2.007, 2.021], "mean_distance_from_C_to_its_3_nearest_Al_Å": [1.839, 1.85, 1.861, 1.874, 1.888]}, "(0/-1)_above_the_valence_band_eV": [1.618, 1.57, 1.491, 1.418, 1.35], "(-1/-2)_above_the_valence_band_eV": [3.09, 3.036, 2.936, 2.828, 2.713]}, "uniaxial_stress_along_[1 0 0]": {"strain_%": [-1.0, 0.0, 1.0], "stress_GPa": [-3.53, 0.0, 3.35], "volume_change_per_unit_strain": 0.51, "band_gap_eV": [5.698, 5.623, 5.544], "charge_0": {"change_in_formation_energy_meV": [75, 0, -93], "mean_distance_from_Zn_to_its_3_nearest_N_Å": [1.95, 1.954, 1.96], "mean_distance_from_C_to_its_3_nearest_Al_Å": [1.953, 1.955, 1.96]}, "charge_-1": {"change_in_formation_energy_meV": [112, 0, -113], "mean_distance_from_Zn_to_its_3_nearest_N_Å": [1.991, 1.996, 2.001], "mean_distance_from_C_to_its_3_nearest_Al_Å": [1.903, 1.907, 1.911]}, "charge_-2": {"change_in_formation_energy_meV": [148, 0, -151], "mean_distance_from_Zn_to_its_1_nearest_C_Å": [1.987, 1.993, 1.998], "mean_distance_from_C_to_its_3_nearest_Al_Å": [1.857, 1.861, 1.866]}, "(0/-1)_above_the_valence_band_eV": [1.528, 1.491, 1.471], "(-1/-2)_above_the_valence_band_eV": [2.972, 2.936, 2.898]}}, "run_times": ["HSE06 relaxation and search for lower states of the perfect supercell, in the DFT code (300 atoms): 30 s on one H100.", "HSE06 relaxation and search for lower states, in the DFT code, 3 runs (300 atoms): 31 to 89 s each on one H100.", "HSE06 relaxations and searches for lower states under strain of the perfect supercell, in the DFT code, 3 runs (300 atoms): 50 to 97 s each on one H200.", "HSE06 relaxations and searches for lower states under strain, in the DFT code, 3 runs (300 atoms): 198 to 536 s each on one H100.", "DD-r²SCAN relaxation and search for lower states of the perfect supercell, in the DFT code (300 atoms): 43 s on one H200.", "DD-r²SCAN relaxation and search for lower states, in the DFT code, 3 runs (300 atoms): 46 to 187 s each on one H100.", "r²SCAN relaxation and search for lower states of the perfect supercell, in the DFT code (300 atoms): 66 s on 16 vCPUs (AMD EPYC).", "r²SCAN relaxation and search for lower states, in the DFT code, 3 runs (300 atoms): 110 to 1,293 s each on 16 vCPUs (AMD EPYC 9755, Intel Xeon 6975P-C)."]}